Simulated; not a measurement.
{"property": "segregation of a dopant, solute or vacancy to a planar fault", "host": "Si", "host_structure": "diamond-cubic", "fault": "extrinsic stacking fault on (1 1 1)", "guest": "Ti on a site of Si, neutral", "series": ["Guests on sites of Si at the extrinsic stacking fault on (1 1 1) in diamond-cubic Si"], "definition": "A segregation energy is that of the cell with the guest at a site, less that with it at the reference, 14.5 Å from the fault's middle. A negative one means that the fault binds the guest. The record is for this charge alone, which needn't be the stable one.", "method": "r²SCAN in VASP 6.6.1, with plane waves and PAW, in a fixed periodic cell of 240 sites, in which the faults lie 31 Å apart and the guest 13.3 Å from its images. The learned potential PET-MAD, which knows no charge, relaxed 24 starts, with the guest or its neighbours pushed off each site. r²SCAN relaxed every atom, from each ideal site, shaken and without symmetry. It took the PAW files Si and Ti_sv, and our own optimiser moved the atoms. Any Bader charges are critic2's, on VASP's grid, and any moments are within the PAW spheres. The plane waves had a cutoff of 350 eV, with Gaussian smearing of 0.01 eV, and energies are taken to zero width. The k-mesh was 2×2×1, shifted off Γ. Each final structure was run with and without spin, unless it had closed shells and a gap of over 0.4 eV, and the lower state kept. HSE06 and PBEsol repeated the main sites as single points on r²SCAN's structures, at 350 and 350 eV. The structures were scaled by 0.999 for PBEsol, which brings the pure host to that functional's own volume. HSE06 began from r²SCAN's spin, at the one k-point (¼, ¼, ¼) and with a coarser grid for the orbitals, and its energies add r²SCAN's change from those to its own mesh and grid. There is no spin–orbit coupling, and no vibration or temperature. Neighbours are listed out to 2.87 Å, or to 1.22 times the nearest one's distance if that is more. The clean fault's and the perfect crystal's values are from smaller cells, with their own meshes and cutoffs.", "known_errors": "No segregation energy has been checked against a measurement. Wider or longer cells moved ten guests' energies by 0.003 eV (3%) on average, and at most by 0.019. A search with about three times the starts, and harder shakes, changed one of 32 cases drawn at random by over 0.01 eV: an interstitial H, by 0.08. None of those guests had a lone pair. Any checks and tests that are quoted were made in another program, our DFT code, on like cells. On 33 cases in semiconductors, the two programs' segregation energies differed on average by 0.005 eV (2%) in r²SCAN and 0.004 (2%) in HSE06, and at most by 0.04 of 1.5 eV.", "segregation_energy_on_the_site_nearest_the_fault's_middle_eV": {"r2SCAN": -0.034, "HSE06": -0.029, "PBEsol": -0.027}, "agreement": "The methods agree on the sign. They span 0.007, or 23% of their mean size.", "lowest_site_near_the_fault": {"height_ang": -5.13, "segregation_energy_eV": {"r2SCAN": -0.04, "HSE06": -0.033, "PBEsol": -0.029}}, "sites": [{"height_ang": -1.18, "segregation_energy_eV": {"r2SCAN": -0.034, "HSE06": -0.029, "PBEsol": -0.027}, "r2SCAN": {"without_the_guest": {"stacking": "cubic", "neighbours_ang": "4 Si at 2.355"}, "neighbours_ang": "3 Si at 2.503, 1 Si at 2.513", "move_off_the_site_ang": 0.07, "bader_charge_e": 1.2, "gap_on_a_mesh_that_misses_the_band_edges_eV": 0.94}}, {"height_ang": -1.96, "segregation_energy_eV": {"r2SCAN": -0.013, "HSE06": -0.015, "PBEsol": -0.007}, "r2SCAN": {"without_the_guest": {"stacking": "hexagonal", "neighbours_ang": "3 Si at 2.356, 1 Si at 2.374"}, "neighbours_ang": "1 Si at 2.495, 3 Si at 2.506", "move_off_the_site_ang": 0.02, "bader_charge_e": 1.2, "gap_on_a_mesh_that_misses_the_band_edges_eV": 0.96}}, {"height_ang": -4.34, "segregation_energy_eV": {"r2SCAN": -0.026}, "r2SCAN": {"without_the_guest": {"stacking": "hexagonal", "neighbours_ang": "3 Si at 2.357, 1 Si at 2.374"}, "neighbours_ang": "1 Si at 2.495, 3 Si at 2.505", "move_off_the_site_ang": 0.02, "bader_charge_e": 1.2, "gap_on_a_mesh_that_misses_the_band_edges_eV": 0.95}}, {"height_ang": -5.13, "segregation_energy_eV": {"r2SCAN": -0.04, "HSE06": -0.033, "PBEsol": -0.029}, "r2SCAN": {"without_the_guest": {"stacking": "cubic", "neighbours_ang": "4 Si at 2.356"}, "neighbours_ang": "3 Si at 2.504, 1 Si at 2.516", "move_off_the_site_ang": 0.05, "bader_charge_e": 1.2, "gap_on_a_mesh_that_misses_the_band_edges_eV": 0.89}}, {"height_ang": -13.76, "segregation_energy_eV": {"r2SCAN": 0.0}, "r2SCAN": {"without_the_guest": {"stacking": "cubic", "neighbours_ang": "4 Si at 2.355"}, "neighbours_ang": "4 Si at 2.502", "move_off_the_site_ang": 0.01, "bader_charge_e": 1.2, "gap_on_a_mesh_that_misses_the_band_edges_eV": 0.87}}, {"height_ang": 14.54, "role": "the reference", "stands_at_eV": 0.0, "r2SCAN": {"without_the_guest": {"stacking": "cubic", "neighbours_ang": "4 Si at 2.355"}, "neighbours_ang": "4 Si at 2.503", "move_off_the_site_ang": 0.01, "bader_charge_e": 1.2, "gap_on_a_mesh_that_misses_the_band_edges_eV": 0.87}}], "change_in_the_fault's_energy_for_each_percent_of_those_sites_mJ_per_m2": {"about": "It's an estimate for dilute guests spread at random, with no segregation. One part sums the energies on the 8 atomic planes of Si nearest the fault, and is uncertain by about 0.5, from the reference alone. The other is from the fault's own stress, as each per cent changes the lattice by +0.154%, taken as alike along all axes.", "r2SCAN": -0.8, "its_parts": {"from_the_sites": -2.8, "from_the_lattice": 2.0}}, "relaxation_volume_at_the_reference_from_the_cell's_pressure_r2SCAN_ang3": 9.3, "clean_fault_r2SCAN": {"energy_mJ_per_m2": 42.3, "expansion_along_the_normal_ang": 0.036, "volume_for_each_site_ang3": 20.15}, "perfect_crystal_r2SCAN": {"space_group": "Fd-3m (227)", "unstrained_cell_to_which_the_indices_refer": {"a_ang": 5.44, "b_ang": 5.44, "c_ang": 5.44, "alpha": 90.0, "beta": 90.0, "gamma": 90.0}, "bulk_modulus_at_fixed_shape_and_sites_GPa": 98, "unstrained_gap_on_its_own_denser_mesh_eV": 0.78}, "structures_r2SCAN": {"about": "The atoms are those nearest the guest, in Å from it, with z along the fault's normal.", "cell_ang": [[11.54, -6.663, 0.0], [0.0, 13.325, 0.0], [0.0, 0.0, 31.444]], "at_a_height_of_-1.18_ang": ["Ti 0.000 0.000 0.000", "Si -2.062 -1.190 -0.773", "Si 2.061 -1.190 -0.774", "Si 0.000 2.380 -0.773", "Si 0.000 0.000 2.513", "Si -1.944 -1.122 -3.123", "Si 1.944 -1.122 -3.123", "Si 0.000 2.245 -3.123", "Si 0.000 0.000 -3.870", "Si 1.946 3.364 0.070", "Si 3.886 0.005 0.070", "Si -1.940 -3.367 0.070", "Si 1.940 -3.367 0.070", "Si -3.886 0.004 0.070", "Si -1.947 3.365 0.070", "Si 1.936 1.118 3.227", "Si 0.000 -2.235 3.227", "Si -1.936 1.118 3.227"], "at_the_reference": ["Ti 0.000 0.000 0.000", "Si -2.039 1.177 -0.846", "Si 2.041 1.177 -0.845", "Si 0.001 -2.355 -0.845", "Si 0.001 0.000 2.504", "Si -3.878 -0.003 -0.006", "Si 1.937 3.361 -0.005", "Si -1.942 -3.358 -0.006", "Si -1.936 3.362 -0.006", "Si 3.880 -0.004 -0.005", "Si -1.944 -1.123 3.164", "Si 1.943 -3.358 -0.006", "Si 0.001 2.246 3.165", "Si 1.946 -1.124 3.165", "Si 1.939 1.119 -3.185", "Si 0.001 -2.239 -3.185", "Si -1.938 1.120 -3.185"]}, "run_times": ["r²SCAN relaxation of the perfect crystal, in VASP (2 atoms): 40 s on 16 vCPUs (AMD EPYC).", "r²SCAN relaxation of a fault, with single points of it and of the perfect crystal, in VASP (20 atoms): 206 s on 32 vCPUs (AMD EPYC).", "a search of a guest's sites and forms on the learned potential PET-MAD (240 atoms): 127 s on 16 vCPUs (AMD EPYC).", "r²SCAN runs of the wide cell without a guest, in VASP, 2 runs (240 atoms): 790 to 2,368 s each on 32 vCPUs (AMD EPYC).", "r²SCAN relaxation and single point of a guest at one site, in VASP, 6 runs (240 atoms): 1,405 to 2,497 s each on 32 vCPUs (AMD EPYC, Intel Xeon).", "HSE06 single points on r²SCAN's structures, in VASP, 4 runs (240 atoms): 2,526 to 3,447 s each on 32 vCPUs (AMD EPYC).", "PBEsol search for the perfect crystal's volume, in VASP (2 atoms): 10 s on 16 vCPUs (Intel Xeon).", "PBEsol single points on r²SCAN's structures, in VASP, 4 runs (240 atoms): 1,578 to 2,613 s each on 32 vCPUs (AMD EPYC)."]}